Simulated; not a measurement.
{"material": "Pm-3n W(111) on R-3m KHoS₂(0001)", "family": "metals on semiconductors and insulators", "design": {"substrate": "KHoS2", "film": "W Pm-3n", "fit": 1}, "method": "One abrupt interface between two stoichiometric slabs in vacuum, at 0 K, with the film strained to the substrate. Indices are on the axes of each space group's standard setting. Each crystal was relaxed beforehand in r²SCAN+rVV10 in VASP. The learned potential PET-MAD ranked its faces and endings, and with D3 chose the arrangement, and but for magnetic metals and some other magnets set the film's thinning and inner displacements and each slab's far face, which DFT holds as they are. r²SCAN+rVV10 in our DFT code (PAW, 480 eV, dipole correction) relaxed up to 6 Å on each side of the interface, and the same atoms of each slab alone, for up to three pairs of endings. The values are those of the pair whose joined cell has the lowest energy in that DFT, once their unlike far faces are allowed for. The joined cells have the same atoms, and what one far face costs more than another is taken from single points of the same method, on slabs as wide as one repeat of the ending, which have those far faces, as the potential relaxed them, under the same top. Band edges are those of the unstrained bulk crystals in HSE06, plus any spin–orbit shift, lined up by the atoms' potentials in each slab's middle, and followed to the interface along any field there. The spin–orbit shifts of KHoS₂ are from r²SCAN in VASP.", "check_against_measurements": {"summary": "The barriers were compared with published measurements on 249 pairs, whatever face was measured and with a pair's two barriers related by its measured gap, and were 0.45 eV off for electrons and 0.53 for holes (root mean square), with the largest misses on wide gaps. Their differences between two substrates under one metal beat predicting none, though for electrons only narrowly without the gaps of over 5 eV, but those between two metals on one substrate didn't: they were 0.44 eV off against 0.38, though 70% of those measured at 0.2 eV or more had the right sign. The works were compared with those of 62 pairs, mostly from liquid drops on ceramics or glass and then raised by 28% (the median by which the solid metals' calculated surface energies exceed their liquids' measured surface tensions), and were 0.76 J/m² too high on average, most of all on nitrides, SiC and diamond, and their differences were worse than predicting none (1.04 against 0.54 J/m²). The dipole is unchecked. Where two metals' barriers were calculated to differ by 0.65 eV or more, the measured difference was typically a third of that, so a ranking of metals is the calculation's, and may not hold in real contacts. The 25 electron barriers that were calculated at 0.6 eV or less, with 1.5 eV or more for holes, were 0.5 eV too low on average. About a fifth of the library was added after this comparison: most of its magnets, ordered alloys and semimetals, every crystal of over 24 atoms, and those with Pr, Nd or a noble gas. Eleven electron barriers with those metals, seven of them Cr's, were then 0.77 eV off, or 0.43 without Cr on BN, which was 2.2 eV too low. Three more were stopped unfinished.", "properties": {"electron barrier": {"bar": "missed, with an error in a change of substrate of 0.63 eV, against a bar of 0.40 and 1.31 for predicting no change", "least_change_taken_as_resolved": "0.65 eV"}, "hole barrier": {"bar": "missed, with an error in a change of substrate of 0.80 eV, against a bar of 0.40 and 1.71 for predicting no change", "least_change_taken_as_resolved": "0.8 eV"}}, "failed": {"a barrier's change between two metals on one substrate": "an error of 0.44 eV, against a bar of 0.40 and 0.38 for predicting no change", "work of separation": "an error in a change of 1.04 J/m², against a bar of 0.45 and 0.54 for predicting no change"}}, "known_limit": "Against measurements of liquid metals on crystals with a gap, this method's works of separation did worse than predicting no change. They are those of ideal, clean faces, and can be many times the measured ones, above all on diamond, SiC and nitrides. Where our DFT code holds a lanthanide's 4f shell in the core, it uses pslibrary's PAW files with an added f projector. That projector was set by agreement with VASP, so a repeat in VASP isn't wholly independent. Our DFT code often warns that a k-mesh, which is shifted off Γ, lacks the crystal's symmetry. For 107 bulk crystals with that warning, the HSE06 gaps were within 0.1 eV of VASP's. Its effect on the slabs is untested.", "warnings": ["The 4f electrons of Ho are held in the core, as for a trivalent atom, by pslibrary's PAW files with an added f projector that was set by agreement with VASP.", "Nothing tests how far the two crystals would react in time, or whether this interface could be grown. Other faces, endings or oxygen contents can give very different values."], "caution": "Some of these results are doubtful; see the notes after them.", "substrate": {"formula": "KHoS2", "space_group": "R-3m", "lattice_lengths_A": [4.0, 4.0, 21.816], "face": "(0001)", "cells_in_the_ending": 2, "outer_planes_before_relaxing": "K, S₂ at 2.2 Å", "on_the_relaxed_bare_face": "each element's outermost atom lies at a depth of 0.0 Å for K, 1.8 Å for S and 3.3 Å for Ho", "hse06_gap_eV": 3.18, "r2scan_rvv10_gap_without_spin_orbit_coupling_eV": 2.65, "spin_orbit_coupling_included": true, "bare_ionisation_energy_eV": 2.31, "bare_electron_affinity_eV": -0.87}, "film": {"formula": "W", "space_group": "Pm-3n", "lattice_lengths_A": [5.037, 5.037, 5.037], "face": "(111)", "cells_in_the_ending": 1, "outer_planes_before_relaxing": "W₃, W at 0.7 Å, W₃ at 1.5 Å, W at 2.2 Å", "note": "The lattice lengths are the unstrained crystal's, and the bare levels the strained film's.", "bare_work_function_eV": 4.61}, "fit": "2 cells of W(111) on 6 of KHoS₂(0001), with [10-1] along [1-100], in 83.1 Å² and 136 atoms; the film is strained by −2.8% and −2.8% in the plane and +2.7% along its normal", "values": {"electron_barrier_eV": 2.87, "hole_barrier_eV": 0.31, "work_of_separation_J_per_m2": 0.37, "shortest_distance_across_A": 3.46, "interface_dipole_eV": 2.61}, "standard_errors": {"electron_barrier_eV": 0.2, "hole_barrier_eV": 0.2, "interface_dipole_eV": 0.2}, "definitions": {"electron_barrier_eV": "The substrate's conduction edge less the Fermi level.", "hole_barrier_eV": "The Fermi level less the substrate's valence edge.", "work_of_separation_J_per_m2": "The energy to part the interface into two relaxed slabs, with the film still strained.", "shortest_distance_across_A": "The shortest distance between an atom of the substrate and one of the film.", "interface_dipole_eV": "How far joining raises the film's levels against the substrate's, from where a common vacuum level puts them.", "standard_errors": "Rough allowances for tied endings, a field in a slab, charge in r²SCAN's bands or a semimetal's gap on the k-mesh. They aren't statistical, and leave out the method's own error."}, "search": ["the learned potential PET-MAD, with D3's dispersion, relaxed 32 placings of 2 pairs of endings, and has a work of separation of 0.52 J/m² for this one", "KHoS₂(0001) is made neutral by a partly filled outer plane, and ends, before relaxing and in 2 cells of its face, in K, S₂ at 2.2 Å", "W ends, before relaxing and in one cell of its face, in W₃, W at 0.7 Å, W₃ at 1.5 Å, W at 2.2 Å", "the potential has no spin, and was given Y in place of Ho"], "other_endings": ["in the same DFT with W ending in W, W₃ at 0.7 Å, W at 1.5 Å, W₃ at 2.2 Å, which ranks 0.13 J/m² behind: electron barrier 2.87 eV, hole barrier 0.31 eV, dipole +2.50 eV and work of separation 0.38 J/m², with a bare work function of 4.49 eV for W and W–K nearest across (its joined cell's furthest atom, of K, moved 0.41 Å; less sure, for charge in r²SCAN's own bands)"], "bonding": "shortest distance across 3.46 Å (W–K, the film's atom first); contacts within 1.17 times their covalent radii and 0.7 Å of both atoms' shortest: W–K 14.4 per nm² at 3.46–4.20 Å", "structure": {"cell_A": [[-5.999, -3.464, 0.0], [5.999, -10.391, 0.0], [0.0, 0.0, 48.0]], "symbols": "K S S Ho Ho S S K K S S Ho Ho S S K K S S Ho Ho S S K K S S Ho Ho S S K K S S Ho Ho S S K K S S Ho Ho S S K K S S Ho Ho S S K K S S Ho Ho S S K K S S Ho Ho S S K W W W W W W W W W W W W W W W W W W W W W W W W W W W W W W W W W W W W W W W W W W W W W W W W W W W W W W W W W W W W W W W W", "substrate_atoms": 72, "positions_from_the_learned_potential_A": [[-0.02, -6.94, 6.59], [-2.0, -8.08, 8.48], [1.99, -8.08, 8.44], [2.01, -5.77, 9.93], [-0.02, -9.25, 9.97], [0.01, -6.92, 11.45], [3.98, -6.93, 11.45], [2.0, -8.08, 13.59], [-2.0, -8.08, 13.59], [-0.0, -9.24, 15.75], [2.0, -5.77, 15.75], [-2.0, -10.39, 17.22], [-0.0, -6.93, 17.22], [2.0, -8.08, 18.7], [-2.0, -8.08, 18.7], [2.0, -5.77, 20.86], [-0.0, -9.24, 20.86], [-0.02, -6.92, 22.95], [-1.99, -10.37, 22.92], [-2.02, -8.1, 24.51], [2.02, -8.07, 24.44], [2.0, -5.79, 25.95], [0.03, -9.25, 25.92], [0.01, -7.04, 27.87], [-2.02, -3.48, 6.59], [-4.0, -4.62, 8.48], [-0.01, -4.62, 8.44], [0.01, -2.3, 9.93], [-2.02, -5.78, 9.97], [-1.99, -3.45, 11.45], [1.98, -3.47, 11.45], [-0.0, -4.62, 13.59], [-4.0, -4.62, 13.59], [-2.0, -5.77, 15.75], [-0.0, -2.31, 15.75], [-4.0, -6.93, 17.22], [-2.0, -3.46, 17.22], [-0.0, -4.62, 18.7], [-4.0, -4.62, 18.7], [-0.0, -2.31, 20.86], [-2.0, -5.77, 20.86], [-2.02, -3.48, 22.97], [2.0, -3.46, 22.97], [-4.03, -4.64, 24.52], [0.01, -4.61, 24.51], [-0.04, -2.32, 25.99], [-2.01, -5.79, 25.96], [-2.26, -3.52, 27.94], [1.98, -10.41, 6.59], [0.0, -11.54, 8.48], [3.99, -11.55, 8.44], [4.01, -9.23, 9.93], [1.98, -12.71, 9.97], [2.01, -10.38, 11.45], [5.98, -10.4, 11.45], [4.0, -11.55, 13.59], [-0.0, -11.55, 13.59], [2.0, -12.7, 15.75], [4.0, -9.24, 15.75], [-0.0, -13.85, 17.22], [2.0, -10.39, 17.22], [4.0, -11.55, 18.7], [-0.0, -11.55, 18.7], [4.0, -9.24, 20.86], [2.0, -12.7, 20.86], [2.01, -10.39, 22.92], [-5.98, -3.47, 22.94], [-0.0, -11.55, 24.46], [-1.98, -1.16, 24.47], [4.03, -9.21, 25.88], [1.98, -12.66, 25.93], [2.17, -10.26, 27.84], [0.12, -11.45, 41.41], [2.3, -9.62, 40.89], [-2.57, -3.56, 40.89], [-5.37, -3.87, 40.9], [4.12, -11.45, 40.24], [0.18, -9.74, 39.49], [4.6, -8.8, 39.49], [1.57, -12.36, 39.49], [-3.88, -4.53, 38.64], [-1.86, -2.79, 37.98], [5.61, -10.58, 37.97], [2.62, -10.61, 37.97], [0.12, -11.45, 37.22], [-3.87, -2.78, 36.48], [0.61, -1.93, 36.48], [3.63, -8.87, 36.48], [4.12, -11.45, 35.74], [0.12, -13.2, 34.97], [1.63, -10.58, 34.97], [-1.39, -10.58, 34.97], [-3.87, -4.52, 34.25], [4.09, -9.74, 33.5], [-3.34, -1.94, 33.51], [-0.39, -1.89, 33.52], [0.12, -11.45, 32.83], [2.06, -9.68, 31.98], [-2.38, -3.71, 31.99], [-5.32, -3.65, 32.0], [4.13, -11.42, 31.2], [-0.11, -9.87, 30.66], [4.89, -8.96, 30.61], [1.63, -12.1, 30.69], [0.12, -4.53, 41.41], [-3.7, -6.16, 40.89], [3.43, -7.02, 40.89], [0.62, -7.33, 40.9], [-1.88, -7.99, 40.24], [0.18, -2.81, 39.49], [-1.4, -5.33, 39.49], [1.57, -5.44, 39.49], [2.12, -7.99, 38.64], [-1.86, -9.71, 37.98], [-0.39, -7.11, 37.97], [-3.38, -7.14, 37.97], [0.12, -4.52, 37.22], [2.13, -6.24, 36.48], [0.61, -8.86, 36.48], [-2.37, -5.4, 36.48], [-1.88, -7.99, 35.74], [0.12, -6.27, 34.98], [1.63, -3.65, 34.97], [-1.39, -3.66, 34.98], [2.12, -7.99, 34.26], [-1.9, -6.29, 33.52], [2.65, -5.41, 33.51], [-0.39, -8.82, 33.49], [0.12, -4.52, 32.85], [-3.93, -6.21, 32.0], [3.61, -7.22, 31.99], [0.7, -7.09, 31.98], [-1.9, -8.03, 31.23], [-0.09, -2.86, 30.67], [-1.17, -5.55, 30.73], [1.58, -5.1, 30.65]], "relaxed_positions_A": [[-0.02, -6.94, 6.59], [-2.0, -8.08, 8.48], [1.99, -8.08, 8.44], [2.01, -5.77, 9.93], [-0.02, -9.25, 9.97], [0.01, -6.92, 11.45], [3.98, -6.93, 11.45], [2.0, -8.08, 13.59], [-2.0, -8.08, 13.59], [0.0, -9.24, 15.75], [2.0, -5.77, 15.75], [-2.0, -10.39, 17.22], [0.0, -6.93, 17.22], [2.0, -8.08, 18.7], [-2.0, -8.08, 18.7], [2.0, -5.77, 20.86], [0.0, -9.24, 20.86], [-0.02, -6.92, 23.01], [-1.99, -10.37, 22.98], [-2.02, -8.09, 24.51], [2.02, -8.06, 24.45], [2.0, -5.79, 25.95], [0.02, -9.25, 25.92], [0.01, -7.02, 27.83], [-2.02, -3.48, 6.59], [-4.0, -4.62, 8.48], [-0.01, -4.62, 8.44], [0.01, -2.3, 9.93], [-2.02, -5.78, 9.97], [-1.99, -3.45, 11.45], [1.98, -3.47, 11.45], [0.0, -4.62, 13.59], [-4.0, -4.62, 13.59], [-2.0, -5.77, 15.75], [0.0, -2.31, 15.75], [-4.0, -6.93, 17.22], [-2.0, -3.46, 17.22], [0.0, -4.62, 18.7], [-4.0, -4.62, 18.7], [0.0, -2.31, 20.86], [-2.0, -5.77, 20.86], [-2.02, -3.48, 23.03], [1.99, -3.46, 23.02], [-4.04, -4.64, 24.53], [0.0, -4.61, 24.52], [-0.03, -2.32, 26.0], [-2.01, -5.79, 25.95], [-2.24, -3.53, 27.89], [1.98, -10.41, 6.59], [0.0, -11.54, 8.48], [3.99, -11.55, 8.44], [4.01, -9.23, 9.93], [1.98, -12.71, 9.97], [2.01, -10.38, 11.45], [5.98, -10.4, 11.45], [4.0, -11.55, 13.59], [0.0, -11.55, 13.59], [2.0, -12.7, 15.75], [4.0, -9.24, 15.75], [0.0, -13.85, 17.22], [2.0, -10.39, 17.22], [4.0, -11.55, 18.7], [0.0, -11.55, 18.7], [4.0, -9.24, 20.86], [2.0, -12.7, 20.86], [2.01, -10.39, 22.99], [-5.99, -3.48, 23.0], [-0.0, -11.55, 24.47], [-1.98, -1.15, 24.48], [4.03, -9.21, 25.89], [1.98, -12.67, 25.93], [2.14, -10.27, 27.81], [0.13, -11.46, 41.49], [2.31, -9.63, 40.97], [-2.55, -3.56, 40.97], [-5.36, -3.87, 40.98], [4.13, -11.46, 40.33], [0.19, -9.74, 39.58], [4.62, -8.8, 39.57], [1.59, -12.37, 39.57], [-3.87, -4.53, 38.72], [-1.85, -2.79, 38.06], [5.62, -10.58, 38.05], [2.63, -10.61, 38.05], [0.13, -11.46, 37.3], [-3.86, -2.78, 36.56], [0.62, -1.93, 36.56], [3.64, -8.87, 36.56], [4.14, -11.45, 35.81], [0.13, -13.19, 35.06], [1.65, -10.58, 35.07], [-1.37, -10.58, 35.05], [-3.86, -4.52, 34.31], [4.11, -9.75, 33.53], [-3.33, -1.93, 33.56], [-0.36, -1.89, 33.55], [0.13, -11.45, 32.89], [2.07, -9.67, 32.01], [-2.39, -3.71, 32.04], [-5.3, -3.64, 32.02], [4.14, -11.47, 31.28], [-0.15, -9.89, 30.71], [4.87, -9.03, 30.67], [1.63, -12.03, 30.74], [0.13, -4.53, 41.49], [-3.69, -6.16, 40.97], [3.44, -7.03, 40.97], [0.64, -7.34, 40.98], [-1.87, -7.99, 40.33], [0.19, -2.81, 39.58], [-1.38, -5.34, 39.57], [1.59, -5.44, 39.57], [2.13, -7.99, 38.72], [-1.85, -9.72, 38.06], [-0.38, -7.12, 38.05], [-3.37, -7.15, 38.05], [0.13, -4.53, 37.3], [2.14, -6.25, 36.56], [0.62, -8.86, 36.56], [-2.36, -5.41, 36.56], [-1.86, -7.99, 35.81], [0.13, -6.27, 35.06], [1.65, -3.66, 35.06], [-1.37, -3.65, 35.06], [2.14, -7.99, 34.31], [-1.89, -6.28, 33.55], [2.67, -5.4, 33.55], [-0.36, -8.81, 33.55], [0.14, -4.52, 32.9], [-3.92, -6.21, 32.03], [3.62, -7.2, 32.02], [0.72, -7.09, 31.99], [-1.85, -7.99, 31.3], [-0.1, -2.96, 30.68], [-1.12, -5.52, 30.76], [1.66, -5.08, 30.69]], "largest_force_eV_per_A": 0.046}, "notes_on_the_results": {"warnings": ["KHoS₂'s bare levels, and so the dipole, are those of its partly filled plane, and may be far from a real surface's. So may the line-up, where the crystals hardly bond.", "The Fermi level has reached r²SCAN's own valence band, whose carriers hold it back, so the barriers are less sure. The edges are read just behind the relaxed atoms.", "The comparison with measurements ranked the pairs of endings by their works of separation less the learned potential's costs of cutting their faces, and wasn't repeated with this ranking."]}, "run_times": ["structure search with the learned potential PET-MAD and D3 (136 atoms): 222 s on 16 vCPUs (AMD EPYC).", "r²SCAN+rVV10 potentials and edges of a bulk crystal in our DFT code (4 atoms): 6 s on 16 vCPUs (AMD EPYC).", "HSE06 band edges of a bulk crystal in our DFT code (4 atoms): 18 s on 16 vCPUs (AMD EPYC).", "r²SCAN+rVV10 relaxation of a slab in our DFT code, 5 runs (64 to 136 atoms): 53 to 747 s each on 16 vCPUs (AMD EPYC).", "r²SCAN+rVV10 single point of a slab in our DFT code, 2 runs (136 atoms): 371 to 501 s each on 60 vCPUs (Intel Xeon).", "r²SCAN+rVV10 single point of a slab in our DFT code, 3 runs (64 to 72 atoms): 60 to 106 s each on 16 vCPUs (AMD EPYC, Intel Xeon).", "r²SCAN+rVV10 single points of two or three slabs that differ in their far faces, for the ranking, in our DFT code (32 to 40 atoms): 243 s on 16 vCPUs (Intel Xeon).", "HSE06 band edges of KHoS₂, at listed points and over the zone, in our DFT code (4 atoms): 15 s on 16 vCPUs (Intel Xeon)."]}